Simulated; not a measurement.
{"formula": "ScMn2Si2", "space_group": "Pbcm", "property": "Bader charges", "method": {"name": "r²SCAN, with Bader's analysis of the density", "program": "our DFT code", "known_error": "In our tests on over 100 crystals, our DFT code's and VASP's mean charges of an element differed by 0.01 e in the median, and by about 0.3 e at most, in perchlorates, where our DFT code's match a calculation with all the electrons."}, "notes": ["Sites are numbered by element in the order of the structure's list, and are given only where an element's atoms differ by 0.05 e or more.", "A range is over the atoms of one site, which the magnetic order or its distortion makes unlike.", "A Bader charge is not an oxidation state: in a salt it's usually smaller, and in an alloy it also counts how the atoms share the space.", "Our own script averages the atoms' charges, and gives any maximum of the density on a bond between two like atoms of a non-metal or metalloid to those atoms.", "Electrons between the atoms, as in an electride, count as an atom's unless the density has a maximum there.", "The remaining notes are on the crystal's structure and ground state.", "r²SCAN can give a metal moments that are too large, or that the real one lacks, and can choose the wrong order.", "r²SCAN's large moments on Mn made several metals' volumes over 5% too large in our tests."], "caution": "The crystal's structure or ground state is in some doubt; see the notes after the results.", "values": {"mean_charges_e": {"Sc": 1.53, "Mn": 0.11, "Si": -0.87}, "charges_of_unlike_sites_e": {"Mn1": 0.26, "Mn2": {"from": -0.09, "to": -0.01}, "Si1": -0.69, "Si2": -1.05}, "mean_basin_volumes_Å3": {"Sc": 10.5, "Mn": 13.0, "Si": 17.6}}, "structure": {"cell": {"a": 7.613, "b": 7.332, "c": 5.14}, "sites": [["Sc", "4d", 0.2424, 0.1075, 0.25], ["Mn", "4c", 0.875, 0.25, 0], ["Mn", "4d", 0.3869, 0.4915, 0.25], ["Si", "4c", 0.5396, 0.25, 0], ["Si", "4d", 0.0834, 0.4489, 0.25]], "relaxed_in": "r²SCAN", "starting_structure": "a guess, made by putting other elements into another crystal's structure, and relaxing or resizing it with learned potentials"}, "ground_state": {"method": "r²SCAN", "program": "our DFT code", "energy_above_hull_meV_per_atom": 50, "magnetic_order": "antiferromagnetic"}, "notes_on_the_results": {"notes": ["The remaining notes are on the crystal's structure and ground state.", "The crystal lies 50 meV per atom above another structure of this formula, one built by analogy with a form of LuMn₂Si₂, in space group I4/mmm.", "In its magnetic order, a distortion strains the crystal by up to 0.7% and shifts atoms by up to 0.06 Å, which is averaged out in the structure that is given."]}, "run_times": {"this_property": ["Our DFT code, r²SCAN single point with Bader charges (40 atoms, 168 k-points, spin-polarised): 6.2 min on 16 vCPUs (AMD EPYC)."]}}